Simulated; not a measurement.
{"formula": "IrPdP", "space_group": "P4/nmm", "property": "plasma frequency and Fermi velocity", "method": {"name": "r²SCAN", "program": "The DFT code and BoltzTraP2 26.3.1", "known_error": "In our tests on 28 metals, its plasma frequencies missed the measured ones by 13% in the median and were mostly too high, most of all in the magnets Fe and FeSn, at 1.7 and 2.6 times the measured."}, "notes": ["BoltzTraP2 interpolated the bands from 540 irreducible k-points. The sums over the Fermi surface are at 300 K, without spin–orbit coupling. The plasma frequency is Drude's, unscreened. All electrons are taken to have one mean free path λ, which isn't calculated. Correlations that make electrons heavier are left out."], "values": {"plasma_frequency_eV": 3.02, "rms_fermi_velocity_1e5_m_per_s": 5.69, "resistivity_times_mean_free_path_1e-16_ohm_m2": 33.0, "lowest_plasma_frequency_eV": 3.0, "highest_plasma_frequency_eV": 3.06, "resistivity_times_mean_free_path_along_best_axis_1e-16_ohm_m2": 31.8, "resistivity_times_mean_free_path_along_worst_axis_1e-16_ohm_m2": 35.5}, "structure": {"origin_choice": 2, "cell": {"a": 3.871, "c": 5.939}, "sites": [["Ir", "2a", 0.75, 0.25, 0], ["Pd", "2c", 0.25, 0.25, 0.3957], ["P", "2c", 0.25, 0.25, 0.7724]], "relaxed_in": "r²SCAN", "starting_structure": "a guess, made by putting other elements into another crystal's structure, and relaxing or resizing it with learned potentials"}, "ground_state": {"method": "r²SCAN", "program": "dft", "energy_above_hull_meV_per_atom": 18, "magnetic_order": "none"}, "notes_on_the_results": {"notes": ["The plasma frequency is 3.00 eV in the ab plane and 3.06 along c, with a root mean square of 3.02. On their own k-mesh, these sums have 0.16 states per eV and atom at the Fermi level.", "The resistivity times λ is 31.8 × 10⁻¹⁶ Ω m² in the ab plane and 35.5 along c, with a harmonic mean of 33.0."]}, "run_times": {"this_property": ["r²SCAN single point with band energies, 4 runs (6 atoms, 490 k-points): from 10 s (bands at 90 k-points) to 17 s (bands at 320 k-points) on 4 vCPUs (AMD EPYC), summing to 56 s.", "r²SCAN single point with band energies (6 atoms, 490 k-points, bands at 540 k-points): 7 s on 16 vCPUs (AMD EPYC).", "BoltzTraP2, band interpolation and Boltzmann transport, 3 runs (6 atoms, 4 bands): from 5 s (220 irreducible k-points) to 13 s (540 irreducible k-points) on 4 vCPUs (Intel Xeon), summing to 27 s.", "Together these used 7.4 vCPU-minutes."]}}